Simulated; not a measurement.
{"formula": "FrYMnSe3", "space_group": "Cmcm", "property": "relaxed structure and formation energy", "method": {"name": "r²SCAN+rVV10", "program": "dft", "known_error": "On compounds with a large volume per atom in our tests, it missed measured formation enthalpies by 0.06 eV per atom and volumes by 1.7% on average."}, "notes": ["DFT took every step of the relaxation. No distortion of lower symmetry was looked for, except any that an order of spins or orbitals brings, so the crystal may be unstable against one.", "The values with spin–orbit coupling rest on a further run, with no atom moved and the spins started along c. All the others leave it out.", "The hull is built from a list of measured and predicted phases of these elements, in the same method. Most of those were relaxed by a learned potential and then loosely by DFT, which in a few left the potential's cell as it was.", "A label such as Se1 counts that element's sites, in the structure's order.", "Our list of phases has no other structure of this formula, so none was compared.", "Nearly all the compounds of Fr from which the hull is built are copies of like elements' compounds, so a missing competing phase is likelier than usual.", "Francium has no stable isotope, so this crystal is radioactive.", "Its gap is called direct or indirect in the zone of the magnetic cell, which is twice as large as the crystal's primitive cell and folds its bands.", "Without a U, the gap in r²SCAN+rVV10 of a compound with moments on an open d shell can be several times too narrow.", "r²SCAN+rVV10 can choose the wrong magnetic order, or give one to a crystal that really has none."], "values": {"formation_energy_eV_per_atom": -1.677, "energy_above_hull_meV_per_atom": 0, "band_gap_eV": 2.11, "gap_is_direct": false, "least_direct_gap_eV": 2.14, "density_g_per_cm3": 5.41, "volume_Å3_per_atom": 30.91, "magnetic_order": "antiferromagnetic", "kind_of_order_is_decided_in_this_method": true, "net_moment_μB_per_formula_unit": 0.0, "formation_energy_with_spin_orbit_eV_per_atom": -1.677, "band_gap_with_spin_orbit_eV": 2.07, "dimensions_of_bonding": 3, "is_polar": false, "nearest_neighbours_Å": {"Mn–Se": 2.48, "Y–Se": 2.88, "Fr–Se": 3.68}, "neighbours": {"Fr": "8 Se (2 at 3.68, 4 at 3.79 and 2 at 3.89 Å)", "Y": "6 Se at 2.88 Å [YSe₆ octahedron, angles 87 to 93°]", "Mn": "4 Se (2 at 2.48 and 2 at 2.56 Å) [MnSe₄ tetrahedron, angles 107 to 121°]", "Se1": "2 Mn at 2.56 Å (110° apart), 2 Y at 2.88 Å and 2 Fr at 3.68 Å", "Se2": "1 Mn at 2.48 Å, 2 Y at 2.88 Å and 3 Fr (2 at 3.79 and 1 at 3.89 Å)"}, "shortest_distances_of_other_pairs_Å": {"Y–Mn": 3.52}, "lowest_mixture_of_other_formulas": [{"formula": "Fr2Mn3Se4", "space_group": "Ibam", "share_of_atoms": 0.5, "formation_energy_eV_per_atom": -1.201, "structure_is_by_analogy": true}, {"formula": "FrY3Se5", "space_group": "Pnma", "share_of_atoms": 0.5, "formation_energy_eV_per_atom": -2.137, "structure_is_by_analogy": true}], "energy_above_that_mixture_meV_per_atom": -8}, "structure": {"cell": {"a": 4.178, "b": 16.089, "c": 11.035}, "sites": [["Fr", "4c", 0, 0.2606, 0.25], ["Y", "4a", 0, 0, 0], ["Mn", "4c", 0, 0.5407, 0.25], ["Se", "4c", 0, 0.9492, 0.25], ["Se", "8f", 0, 0.3828, 0.5545]], "relaxed_in": "r²SCAN+rVV10", "before_relaxation": {"source": "a guess, made by putting other elements into another crystal's structure, with its cell estimated from like compounds, by learned potentials and a fit to DFT's volumes", "space_group": "Cmcm", "cell": {"a": 4.263, "b": 16.213, "c": 11.157}, "sites": [["Fr", "4c", 0, 0.262, 0.25], ["Y", "4a", 0, 0, 0], ["Mn", "4c", 0, 0.5415, 0.25], ["Se", "4c", 0, 0.9488, 0.25], ["Se", "8f", 0, 0.383, 0.5538]]}}, "notes_on_the_results": {"notes": ["Through its 6 Se, Y shares edges with 2 Y and 4 Mn, and corners with 2 Y (Y–Se–Y 147°). Through its 4 Se, Mn shares edges with 4 Y, and corners with 2 Mn (Mn–Se–Mn 110°). That count leaves out Fr.", "The formation energy is relative to bcc Fr (a calculated form, as the solid has never been made), hcp Y (ferromagnetic in r²SCAN+rVV10, unlike the real metal; the moments lower that metal by about 40 meV per Y atom), antiferromagnetic δ-Mn (lower in r²SCAN+rVV10 than its usual form) and trigonal Se.", "The relaxed crystal is itself among the listed phases, one built by analogy with a form of CsYMnSe₃."]}, "run_times": {"relaxation_and_ground_state": ["r²SCAN+rVV10 single point, 7 runs (spin-polarised): from 67 s (12 atoms, 24 k-points, light settings) to 2.9 min (24 atoms, 12 k-points, light settings) on 4 vCPUs (Intel Xeon), summing to 12 min.", "r²SCAN+rVV10 single point, 7 runs (spin-polarised): from 14 s (24 atoms, 24 k-points, light settings) to 3.1 min (24 atoms, 60 k-points) on 16 vCPUs, summing to 6.5 min.", "r²SCAN+rVV10 relaxation, 2 runs (spin-polarised): 2.5 min (12 atoms, 24 k-points, 8 steps) and 2.8 min (24 atoms, 12 k-points, 5 steps) on 16 vCPUs (Intel Xeon).", "r²SCAN+rVV10 single point with band energies, 4 runs (24 atoms, spin-polarised): from 1.8 min (8 k-points, bands at 13 k-points) to 6.2 min (60 k-points, bands at 62 k-points) on 16 vCPUs (Intel Xeon), summing to 15 min.", "r²SCAN+rVV10+SOC single point with band energies (24 atoms, 8 k-points, bands at 13 k-points): 17 min on 16 vCPUs (Intel Xeon).", "Together these used 12 vCPU-hours."]}}